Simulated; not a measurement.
{"series": "Adsorption of the carboxylic acids, RCOOH, on fluorinated α-Al₂O₃(0001), with 15.3 bridging F per nm²", "what_changes": "the group R", "about": "These values are gathered from the members' own records, and the series may have further members that aren't given here. A pair of members is compared in the methods that have both. The methods disagree on it if two put it in opposite orders, each by more than any stated margin, and it's otherwise too close to tell if one is within that margin. Signs are counted likewise. A percentage is null where the mean size is within the margin. Agreement between methods doesn't show that they're right.", "quantities": [{"quantity": "adsorption energy, in eV", "methods_and_checks": ["Plane-wave PAW DFT, with one adsorbate in a periodic slab's cell. A learned potential proposed the poses, r²SCAN+rVV10 relaxed the best, and the other functionals took its lowest structure, which they relaxed again on metals and left as it was elsewhere, so another form may be lower in them. Each value is for the lowest structure found in which the adsorbate stays whole, counted from the clean slab and the free adsorbate, and is negative for binding. A member that reacted in every start, or in effect in its lowest structure, is missing. Reactions weren't searched for and no barrier was calculated, so a member with no remark on a lower product may be only metastable too. Members can also differ in their cell, as each one's coverage shows, and unlike surfaces in their slab's thickness and in how fully they're ended."], "members": [{"member": "HCOOH", "note": "0.7 per nm²; no bond to the surface; its class is unchecked against measurements", "r²SCAN+rVV10": -0.28, "rev-vdW-DF2": -0.21, "RPBE-D3": -0.24, "HSE06-D3": -0.26, "ωB97M-V": -0.27}, {"member": "AcOH", "note": "0.7 per nm²; no bond to the surface; its class is unchecked against measurements", "r²SCAN+rVV10": -0.32, "rev-vdW-DF2": -0.25, "RPBE-D3": -0.26, "HSE06-D3": -0.31, "ωB97M-V": -0.31}, {"member": "EtCOOH", "note": "0.7 per nm²; no bond to the surface; its class is unchecked against measurements", "r²SCAN+rVV10": -0.37, "rev-vdW-DF2": -0.29, "RPBE-D3": -0.31, "HSE06-D3": -0.38, "ωB97M-V": -0.38}, {"member": "CF3COOH", "note": "0.7 per nm²; no bond to the surface; its class is unchecked against measurements", "r²SCAN+rVV10": -0.36, "rev-vdW-DF2": -0.26, "RPBE-D3": -0.25, "HSE06-D3": -0.31, "ωB97M-V": -0.35}], "agreement": {"margin": 0.05, "all methods": {"on_each_member's_sign": {"agree": 4, "disagree": 0}, "on_each_pair's_order": {"agree": 1, "disagree": 0, "too_close_to_tell": 5}}, "rev-vdW-DF2 against r²SCAN+rVV10": {"on_each_member's_sign": {"agree": 4, "disagree": 0}, "on_each_pair's_order": {"agree": 1, "disagree": 0, "too_close_to_tell": 5}, "mean_difference": 0.08, "mean_absolute_difference_as_percent_of_the_mean_size": 24.1, "mean_absolute_difference_in_changes_between_members_as_percent_of_their_mean_size": 32.3}, "RPBE-D3 against r²SCAN+rVV10": {"on_each_member's_sign": {"agree": 4, "disagree": 0}, "on_each_pair's_order": {"agree": 1, "disagree": 0, "too_close_to_tell": 5}, "mean_difference": 0.0675, "mean_absolute_difference_as_percent_of_the_mean_size": 20.3, "mean_absolute_difference_in_changes_between_members_as_percent_of_their_mean_size": 67.7}, "HSE06-D3 against r²SCAN+rVV10": {"on_each_member's_sign": {"agree": 4, "disagree": 0}, "on_each_pair's_order": {"agree": 1, "disagree": 0, "too_close_to_tell": 5}, "mean_difference": 0.0175, "mean_absolute_difference_as_percent_of_the_mean_size": 6.8, "mean_absolute_difference_in_changes_between_members_as_percent_of_their_mean_size": 61.3}, "ωB97M-V against r²SCAN+rVV10": {"on_each_member's_sign": {"agree": 4, "disagree": 0}, "on_each_pair's_order": {"agree": 2, "disagree": 0, "too_close_to_tell": 4}, "mean_difference": 0.005, "mean_absolute_difference_as_percent_of_the_mean_size": 3.0, "mean_absolute_difference_in_changes_between_members_as_percent_of_their_mean_size": 19.4}}}]}